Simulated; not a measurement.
{"series": "The size of Ni on a site of Ga in crystals with a gap, at the charge -2", "what_changes": "the host", "about": "These values are gathered from the members' own records, and the series may have further members that aren't given here. A pair of members is compared in the methods that have both. The methods disagree on it if two put it in opposite orders, each by more than any stated margin, and it's otherwise too close to tell if one is within that margin. Signs are counted likewise. A percentage is null where the mean size is within the margin. Agreement between methods doesn't show that they're right.", "quantities": [{"quantity": "the relaxation volume with the Fermi level tied to the valence band's edge, in Å³", "methods_and_checks": ["Plane-wave PAW DFT, from supercells' stresses, with each method on its own lattice. Against measurements, and as a share of their mean size, HSE06 missed the volumes of 12 dopants in Si, Ge, GaAs and diamond by 20% on average, the pressure shifts of 16 levels in Si, Ge, GaAs and InP by 19%, and the traceless dipoles of 6 defects in Si and diamond by 26%, with every clear sign right. Most of those levels' shifts are largely the band's own. No other host was checked, and so no oxide or nitride."], "members": [{"member": "zinc-blende GaAs", "HSE06": -3.8, "DD-r²SCAN": -4.7, "r²SCAN": -5.6}, {"member": "zinc-blende GaP", "HSE06": -5.5, "DD-r²SCAN": -6.2, "r²SCAN": -7.8}, {"member": "zinc-blende GaSb", "HSE06": -7.2, "DD-r²SCAN": -9.2, "r²SCAN": -10.6}], "agreement": {"margin": 0.7, "all methods": {"on_each_member's_sign": {"agree": 3, "disagree": 0}, "on_each_pair's_order": {"agree": 3, "disagree": 0}}, "DD-r²SCAN against HSE06": {"on_each_member's_sign": {"agree": 3, "disagree": 0}, "on_each_pair's_order": {"agree": 3, "disagree": 0}, "mean_difference": -1.2, "mean_absolute_difference_as_percent_of_the_mean_size": 21.8, "mean_absolute_difference_in_changes_between_members_as_percent_of_their_mean_size": 38.2}, "r²SCAN against HSE06": {"on_each_member's_sign": {"agree": 3, "disagree": 0}, "on_each_pair's_order": {"agree": 3, "disagree": 0}, "mean_difference": -2.5, "mean_absolute_difference_as_percent_of_the_mean_size": 45.5, "mean_absolute_difference_in_changes_between_members_as_percent_of_their_mean_size": 47.1}}}]}